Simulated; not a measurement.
{"formula": "Ru2O2F3", "space_group": "C2/c", "property": "a calculation that gave no result", "of": {"calculation": "a fit to the energies of spin orders", "settings": {"transition": "Néel"}}, "method": {"name": "a fit to the energies of spin orders, for the crystal as relaxed in r²SCAN", "program": "The DFT code for the ground state"}, "notes": ["The remaining notes are on the crystal's structure and ground state.", "r²SCAN can choose the wrong magnetic order, or give one to a crystal that really has none."], "caution": "The crystal's structure or ground state is in some doubt; see the notes after the results.", "structure": {"cell": {"a": 12.268, "b": 4.897, "c": 5.396, "beta": 106.61}, "sites": [["Ru", "8f", 0.1593, 0.2453, 0.3217], ["O", "8f", 0.1965, 0.085, 0.6643], ["F", "4e", 0, 0.0949, 0.25], ["F", "8f", 0.104, 0.416, 0.9693]], "relaxed_in": "r²SCAN", "starting_structure": "a guess, made by putting other elements into another crystal's structure, and relaxing or resizing it with learned potentials"}, "ground_state": {"method": "r²SCAN", "program": "dft", "energy_above_hull_meV_per_atom": 0, "magnetic_order": "antiferromagnetic"}, "notes_on_the_results": {"notes": ["The calculation in r²SCAN gave no ordering temperature. The couplings were to be fitted to the energies of collinear orders. 14 runs were made, in cells of up to 28 atoms, of which 3 are left out, for moments that changed their sizes or directions. The k-meshes have 60 to 120 points. That leaves too few to fix the couplings, so there are no values. Spins that turn over or change size with their order don't follow a Heisenberg model.", "The remaining notes are on the crystal's structure and ground state.", "In r²SCAN, a gap as narrow as this crystal's is often half the real one, or less."]}, "run_times": {"this_calculation": ["r²SCAN single point, 14 runs (spin-polarised): from 10 s (28 atoms, 60 k-points) to 39 s (28 atoms, 64 k-points) on 16 vCPUs (AMD EPYC), summing to 4.5 min.", "r²SCAN single point, 3 runs (14 atoms, 120 k-points, spin-polarised): 19 to 39 s each on 4 vCPUs (AMD EPYC), summing to 94 s.", "Together these used 78 vCPU-minutes."]}}